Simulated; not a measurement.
{"material": "Fm-3m NdS(100) on P2₁/c ZrO₂(111)", "family": "metals on semiconductors and insulators", "design": {"substrate": "ZrO2", "film": "NdS", "fit": 1}, "method": "One abrupt interface between two stoichiometric slabs in vacuum, at 0 K, with the film strained to the substrate. Indices are on the axes of each space group's standard setting. Each crystal was relaxed beforehand in r²SCAN+rVV10 in VASP. The learned potential PET-MAD ranked its faces and endings, and with D3 chose the arrangement, and but for magnetic metals and some other magnets set the film's thinning and inner displacements and each slab's far face, which DFT holds as they are. r²SCAN+rVV10 in our DFT code (PAW, 480 eV, dipole correction) relaxed up to 6 Å on each side of the interface, and the same atoms of each slab alone, for up to three pairs of endings. The values are those of the pair with the highest work of separation less the cost of its two cuts, which is the potential's less what the bare slabs gain in DFT. Band edges are those of the unstrained bulk crystals in HSE06, plus any spin–orbit shift from r²SCAN in VASP, lined up by the atoms' potentials in each slab's middle, and followed to the interface along any field there.", "check_against_measurements": {"summary": "The barriers were compared with published measurements on 249 pairs, whatever face was measured and with a pair's two barriers related by its measured gap, and were 0.45 eV off for electrons and 0.53 for holes (root mean square), with the largest misses on wide gaps. Their differences between two substrates under one metal beat predicting none, though for electrons only narrowly without the gaps of over 5 eV, but those between two metals on one substrate didn't: they were 0.44 eV off against 0.38, though 70% of those measured at 0.2 eV or more had the right sign. The works were compared with those of 62 pairs, mostly from liquid drops on ceramics or glass and then raised by 28% (the median by which the solid metals' calculated surface energies exceed their liquids' measured surface tensions), and were 0.76 J/m² too high on average, most of all on nitrides, SiC and diamond, and their differences were worse than predicting none (1.04 against 0.54 J/m²). The dipole is unchecked. Where two metals' barriers were calculated to differ by 0.65 eV or more, the measured difference was typically a third of that, so a ranking of metals is the calculation's, and may not hold in real contacts. The 25 electron barriers that were calculated at 0.6 eV or less, with 1.5 eV or more for holes, were 0.5 eV too low on average. About a fifth of the library was added after this comparison: most of its magnets, ordered alloys and semimetals, every crystal of over 24 atoms, and those with Pr, Nd or a noble gas. Eleven electron barriers with those metals, seven of them Cr's, were then 0.77 eV off, or 0.43 without Cr on BN, which was 2.2 eV too low. Three more were stopped unfinished.", "properties": {"electron barrier": {"bar": "missed, with an error in a change of substrate of 0.63 eV, against a bar of 0.40 and 1.31 for predicting no change", "least_change_taken_as_resolved": "0.65 eV"}, "hole barrier": {"bar": "missed, with an error in a change of substrate of 0.80 eV, against a bar of 0.40 and 1.71 for predicting no change", "least_change_taken_as_resolved": "0.8 eV"}}, "failed": {"a barrier's change between two metals on one substrate": "an error of 0.44 eV, against a bar of 0.40 and 0.38 for predicting no change", "work of separation": "an error in a change of 1.04 J/m², against a bar of 0.45 and 0.54 for predicting no change"}}, "warnings": ["The 4f electrons of Nd are held in the core, as for a trivalent atom, by pslibrary's PAW files with an added f projector that was set by agreement with VASP.", "Nothing tests how far the two crystals would react in time, or whether this interface could be grown. Other faces, endings or oxygen contents can give very different values."], "caution": "Some of these results are doubtful; see the notes after them.", "substrate": {"formula": "ZrO2", "space_group": "P2_1/c", "lattice_lengths_A": [5.141, 5.22, 5.318], "face": "(111)", "cells_in_the_ending": 1, "outer_planes_before_relaxing": "O₂, O₂ at 0.6 Å, Zr₃ at 1.1 Å, Zr at 1.4 Å", "on_the_relaxed_bare_face": "each element's outermost atom lies at a depth of 0.0 Å for O and 0.9 Å for Zr", "hse06_gap_eV": 5.2, "r2scan_rvv10_gap_without_spin_orbit_coupling_eV": 4.13, "spin_orbit_coupling_included": true, "bare_ionisation_energy_eV": 7.91, "bare_electron_affinity_eV": 2.71}, "film": {"formula": "NdS", "space_group": "Fm-3m", "lattice_lengths_A": [5.735, 5.735, 5.735], "face": "(100)", "cells_in_the_ending": 1, "outer_planes_before_relaxing": "NdS, NdS at 2.9 Å", "on_the_relaxed_bare_face": "each element's outermost atom lies at a depth of 0.0 Å for S and 0.4 Å for Nd", "note": "The lattice lengths are the unstrained crystal's, and the bare levels the strained film's.", "bare_work_function_eV": 2.47}, "fit": "6 cells of NdS(100) on 2 of ZrO₂(111), with [011] along [10-1], in 99.2 Å² and 228 atoms; the film is strained by +2.5% and −1.9% in the plane and +0.1% along its normal", "values": {"electron_barrier_eV": 0.41, "hole_barrier_eV": 4.79, "work_of_separation_J_per_m2": 1.01, "shortest_distance_across_A": 2.33, "interface_dipole_eV": -0.65}, "standard_errors": {"electron_barrier_eV": 0.2, "hole_barrier_eV": 0.2, "interface_dipole_eV": 0.2}, "definitions": {"electron_barrier_eV": "The substrate's conduction edge less the Fermi level.", "hole_barrier_eV": "The Fermi level less the substrate's valence edge.", "work_of_separation_J_per_m2": "The energy to part the interface into two relaxed slabs, with the film still strained.", "shortest_distance_across_A": "The shortest distance between an atom of the substrate and one of the film.", "interface_dipole_eV": "How far joining raises the film's levels against the substrate's, from where a common vacuum level puts them.", "standard_errors": "Rough allowances for tied endings, a field in a slab, charge in r²SCAN's bands or a semimetal's gap on the k-mesh. They aren't statistical, and leave out the method's own error."}, "search": ["the learned potential PET-MAD, with D3's dispersion, relaxed 32 placings, and has a work of separation of 1.14 J/m² for this one", "ZrO₂ ends, before relaxing and in one cell of its face, in O₂, O₂ at 0.6 Å, Zr₃ at 1.1 Å, Zr at 1.4 Å", "NdS ends, before relaxing and in one cell of its face, in NdS, NdS at 2.9 Å", "the potential has no spin, and was given La in place of Nd"], "other_endings": [], "bonding": "shortest distance across 2.33 Å (Nd–O, the film's atom first); contacts within 1.17 times their covalent radii and 0.7 Å of both atoms' shortest: Nd–O 7.1 per nm² at 2.33–2.82 Å, S–Zr 3.0 per nm² at 3.00–3.17 Å", "structure": {"cell_A": [[4.211, 6.769, 0.0], [-10.443, 6.769, 0.0], [0.0, 0.0, 48.0]], "symbols": "O O O O Zr Zr Zr Zr O O O O O O O O Zr Zr Zr Zr O O O O O O O O Zr Zr Zr Zr O O O O O O O O Zr Zr Zr Zr O O O O O O O O Zr Zr Zr Zr O O O O O O O O Zr Zr Zr Zr O O O O O O O O Zr Zr Zr Zr O O O O O O O O Zr Zr Zr Zr O O O O O O O O Zr Zr Zr Zr O O O O O O O O Zr Zr Zr Zr O O O O O O O O Zr Zr Zr Zr O O O O O O O O Zr Zr Zr Zr O O O O O O O O Zr Zr Zr Zr O O O O O O O O Zr Zr Zr Zr O O O O Nd S Nd S Nd S Nd S Nd S Nd S Nd S Nd S Nd S Nd S Nd S Nd S Nd S Nd S Nd S Nd S Nd S Nd S Nd S Nd S Nd S Nd S Nd S Nd S Nd S Nd S Nd S Nd S Nd S Nd S", "substrate_atoms": 168, "positions_from_the_learned_potential_A": [[-4.32, 8.19, 7.31], [-7.26, 8.88, 7.57], [-2.03, 6.33, 7.62], [1.49, 5.47, 7.82], [3.32, 6.47, 8.25], [-7.61, 6.9, 8.32], [-5.36, 9.42, 8.5], [1.76, 3.42, 8.58], [-6.76, 11.07, 8.91], [-0.31, 3.42, 8.96], [-5.66, 7.64, 9.43], [-8.63, 8.32, 9.57], [-0.54, 5.91, 10.1], [3.84, 6.56, 10.3], [1.68, 4.11, 10.53], [-5.33, 9.89, 10.72], [-0.35, 4.11, 11.04], [-6.85, 11.35, 11.15], [-8.92, 7.32, 11.32], [-5.02, 7.77, 11.44], [-0.0, 2.0, 11.77], [-7.02, 7.74, 11.96], [-1.9, 5.33, 12.16], [2.57, 6.01, 12.42], [-7.33, 10.33, 12.89], [0.25, 4.26, 13.14], [-5.08, 8.65, 13.38], [-8.98, 7.6, 13.56], [-7.07, 8.57, 13.92], [-0.05, 2.28, 14.0], [2.12, 5.0, 14.16], [-1.3, 5.48, 14.24], [0.6, 6.45, 14.6], [-6.41, 12.17, 14.78], [1.82, 3.02, 15.02], [-1.04, 3.73, 15.27], [-0.5, 1.24, 15.73], [-6.47, 8.72, 15.98], [-1.36, 6.34, 16.22], [2.07, 5.28, 16.4], [-6.47, 13.03, 16.76], [0.55, 6.74, 16.84], [-4.6, 9.45, 17.0], [-8.03, 9.93, 17.08], [-6.12, 10.91, 17.44], [0.43, 3.08, 17.62], [-4.91, 7.48, 17.86], [-7.77, 8.18, 18.11], [0.11, 5.7, 18.57], [-2.76, 6.4, 18.82], [2.35, 4.03, 19.06], [-4.66, 9.74, 19.24], [0.37, 3.95, 19.6], [-6.17, 11.2, 19.68], [-8.21, 7.14, 19.84], [-4.31, 7.62, 19.92], [0.72, 1.83, 20.28], [-6.3, 7.54, 20.46], [-1.19, 5.16, 20.7], [3.28, 5.87, 20.95], [-6.62, 10.16, 21.47], [0.99, 4.09, 21.69], [-4.37, 8.45, 21.95], [-8.26, 7.4, 22.14], [-6.35, 8.4, 22.44], [0.67, 2.11, 22.46], [2.81, 4.83, 22.63], [-0.59, 5.32, 22.7], [1.27, 6.3, 23.07], [-5.71, 12.05, 23.36], [-7.9, 9.61, 23.61], [-0.39, 3.53, 23.7], [0.34, 1.11, 24.27], [-5.68, 8.53, 24.54], [-0.62, 6.05, 24.88], [2.68, 5.13, 24.91], [-2.66, 6.0, 25.21], [1.29, 6.71, 25.18], [-0.74, 2.52, 25.4], [-7.44, 9.85, 25.61], [-5.56, 10.81, 26.1], [0.94, 3.18, 26.29], [-4.07, 7.14, 26.37], [-7.08, 8.14, 26.6], [-1.21, 1.42, 7.31], [0.07, 8.88, 7.57], [-9.36, 6.33, 7.62], [-5.83, 5.47, 7.82], [-4.01, 6.47, 8.25], [-0.28, 6.9, 8.32], [-2.24, 2.65, 8.5], [-1.36, 10.19, 8.58], [-3.65, 4.3, 8.91], [-3.43, 10.19, 8.96], [1.67, 7.64, 9.43], [-1.3, 8.32, 9.57], [-7.87, 5.91, 10.1], [-3.48, 6.56, 10.3], [-5.65, 4.11, 10.53], [-2.21, 3.12, 10.72], [-3.47, 10.88, 11.04], [-3.73, 4.58, 11.15], [-1.59, 7.32, 11.32], [2.31, 7.77, 11.44], [-3.12, 8.77, 11.77], [0.31, 7.74, 11.96], [-5.02, 12.1, 12.16], [-4.76, 6.01, 12.42], [-4.21, 3.56, 12.89], [-2.87, 11.03, 13.14], [-1.97, 1.88, 13.38], [-1.65, 7.6, 13.56], [0.25, 8.57, 13.92], [-3.17, 9.05, 14.0], [-5.21, 5.0, 14.16], [-4.42, 12.25, 14.24], [-6.72, 6.45, 14.6], [-3.29, 5.4, 14.78], [-1.3, 9.79, 15.02], [-4.16, 10.49, 15.27], [-3.61, 8.01, 15.73], [0.85, 8.72, 15.98], [-8.69, 6.34, 16.22], [-5.26, 5.28, 16.4], [-3.35, 6.26, 16.76], [-6.78, 6.74, 16.84], [-1.49, 2.68, 17.0], [-0.7, 9.93, 17.08], [-3.0, 4.14, 17.44], [-2.69, 9.85, 17.62], [2.42, 7.48, 17.86], [-0.44, 8.18, 18.11], [-7.22, 5.7, 18.57], [-5.87, 13.17, 18.82], [-4.97, 4.03, 19.06], [-1.54, 2.97, 19.24], [-2.75, 10.72, 19.6], [-3.06, 4.43, 19.68], [-0.88, 7.14, 19.84], [-1.19, 0.85, 19.92], [-2.4, 8.6, 20.28], [1.03, 7.54, 20.46], [-4.3, 11.93, 20.7], [-4.05, 5.87, 20.95], [-3.52, 3.43, 21.45], [-2.18, 10.87, 21.74], [-1.24, 1.67, 21.92], [-0.96, 7.42, 22.11], [0.95, 8.43, 22.35], [-2.47, 8.88, 22.52], [-4.54, 4.85, 22.66], [-7.92, 5.31, 22.77], [-6.06, 6.3, 23.2], [-2.61, 5.3, 23.3], [-0.6, 9.61, 23.55], [-3.48, 10.3, 23.87], [-2.82, 7.87, 24.31], [-2.62, 1.79, 24.36], [-7.96, 6.05, 24.98], [-4.63, 5.07, 24.96], [-5.81, 12.82, 25.25], [-6.05, 6.7, 25.4], [-3.8, 9.25, 25.59], [-4.16, 2.96, 25.5], [-2.33, 3.95, 25.9], [-1.91, 9.65, 26.33], [3.09, 7.29, 26.28], [0.48, 8.05, 26.57], [-1.56, 9.47, 40.43], [-2.97, 3.27, 40.69], [-2.97, 3.27, 37.62], [-1.56, 9.47, 37.6], [-1.56, 9.47, 34.67], [-2.98, 3.26, 34.67], [-2.98, 3.28, 31.75], [1.91, 7.22, 31.62], [-1.55, 9.43, 28.75], [-2.98, 3.35, 28.85], [1.92, 7.22, 40.43], [0.51, 1.01, 40.69], [0.51, 1.01, 37.62], [1.93, 7.22, 37.6], [1.92, 7.21, 34.67], [0.51, 1.01, 34.67], [0.5, 1.0, 31.77], [-5.04, 11.73, 31.72], [1.9, 7.33, 28.59], [0.51, 0.96, 28.84], [-5.04, 11.73, 40.43], [-6.45, 5.52, 40.69], [-6.45, 5.52, 37.62], [-5.04, 11.73, 37.6], [-5.04, 11.72, 34.67], [-6.46, 5.52, 34.67], [-6.46, 5.52, 31.7], [-1.55, 9.47, 31.7], [-5.04, 11.69, 28.84], [-6.47, 5.51, 28.4], [-3.66, 6.09, 40.43], [-0.87, 6.65, 40.69], [-0.87, 6.65, 37.62], [-3.66, 6.09, 37.6], [-3.66, 6.08, 34.67], [-0.87, 6.65, 34.67], [-0.88, 6.64, 31.73], [-0.18, 3.83, 31.66], [-3.75, 6.16, 28.83], [-0.94, 6.56, 28.74], [-0.18, 3.83, 40.43], [2.61, 4.4, 40.69], [2.61, 4.4, 37.62], [-0.18, 3.83, 37.6], [-0.18, 3.83, 34.67], [2.61, 4.39, 34.67], [2.62, 4.4, 31.72], [-7.15, 8.34, 31.8], [-0.1, 3.81, 28.73], [2.65, 4.42, 28.64], [-7.14, 8.34, 40.43], [-4.35, 8.91, 40.69], [-4.35, 8.91, 37.62], [-7.14, 8.35, 37.6], [-7.14, 8.34, 34.67], [-4.35, 8.9, 34.67], [-4.35, 8.92, 31.73], [-3.67, 6.09, 31.72], [-7.16, 8.3, 28.94], [-4.35, 8.97, 28.72]], "relaxed_positions_A": [[-4.32, 8.19, 7.31], [-7.26, 8.88, 7.57], [-2.03, 6.33, 7.62], [1.49, 5.47, 7.82], [3.32, 6.47, 8.25], [-7.61, 6.9, 8.32], [-5.36, 9.42, 8.5], [1.76, 3.42, 8.58], [-6.76, 11.07, 8.91], [-0.31, 3.42, 8.96], [-5.66, 7.64, 9.43], [-8.63, 8.32, 9.57], [-0.54, 5.91, 10.1], [3.84, 6.56, 10.3], [1.68, 4.11, 10.53], [-5.33, 9.89, 10.72], [-0.35, 4.11, 11.04], [-6.85, 11.35, 11.15], [-8.92, 7.32, 11.32], [-5.02, 7.77, 11.44], [-0.0, 2.0, 11.77], [-7.02, 7.74, 11.96], [-1.9, 5.33, 12.16], [2.57, 6.01, 12.42], [-7.33, 10.33, 12.89], [0.25, 4.26, 13.14], [-5.08, 8.65, 13.38], [-8.98, 7.6, 13.56], [-7.07, 8.57, 13.92], [-0.05, 2.28, 14.0], [2.12, 5.0, 14.16], [-1.3, 5.48, 14.24], [0.6, 6.45, 14.6], [-6.41, 12.17, 14.78], [1.82, 3.02, 15.02], [-1.04, 3.73, 15.27], [-0.5, 1.24, 15.73], [-6.47, 8.72, 15.98], [-1.36, 6.34, 16.22], [2.07, 5.28, 16.4], [-6.47, 13.03, 16.76], [0.55, 6.74, 16.84], [-4.6, 9.45, 17.0], [-8.03, 9.93, 17.08], [-6.12, 10.91, 17.44], [0.43, 3.08, 17.62], [-4.91, 7.48, 17.86], [-7.77, 8.18, 18.11], [0.11, 5.7, 18.57], [-2.76, 6.4, 18.82], [2.35, 4.03, 19.06], [-4.66, 9.74, 19.24], [0.37, 3.95, 19.6], [-6.17, 11.2, 19.68], [-8.21, 7.14, 19.84], [-4.31, 7.62, 19.92], [0.72, 1.83, 20.28], [-6.3, 7.54, 20.46], [-1.19, 5.16, 20.7], [3.28, 5.87, 20.95], [-6.62, 10.16, 21.43], [0.99, 4.08, 21.65], [-4.37, 8.48, 21.91], [-8.25, 7.43, 22.1], [-6.35, 8.4, 22.48], [0.66, 2.11, 22.51], [2.82, 4.82, 22.66], [-0.6, 5.3, 22.75], [1.28, 6.28, 23.06], [-5.7, 12.06, 23.32], [-7.87, 9.62, 23.6], [-0.37, 3.54, 23.71], [0.35, 1.12, 24.28], [-5.65, 8.52, 24.51], [-0.65, 6.09, 24.82], [2.73, 5.14, 24.86], [-2.68, 5.99, 25.23], [1.27, 6.66, 25.22], [-0.78, 2.5, 25.48], [-7.48, 9.9, 25.68], [-5.51, 10.82, 26.09], [0.96, 3.26, 26.21], [-4.08, 7.14, 26.35], [-7.1, 8.14, 26.53], [-1.21, 1.42, 7.31], [0.07, 8.88, 7.57], [-9.36, 6.33, 7.62], [-5.83, 5.47, 7.82], [-4.01, 6.47, 8.25], [-0.28, 6.9, 8.32], [-2.24, 2.65, 8.5], [-1.36, 10.19, 8.58], [-3.65, 4.3, 8.91], [-3.43, 10.19, 8.96], [1.67, 7.64, 9.43], [-1.3, 8.32, 9.57], [-7.87, 5.91, 10.1], [-3.48, 6.56, 10.3], [-5.65, 4.11, 10.53], [-2.21, 3.12, 10.72], [-3.47, 10.88, 11.04], [-3.73, 4.58, 11.15], [-1.59, 7.32, 11.32], [2.31, 7.77, 11.44], [-3.12, 8.77, 11.77], [0.31, 7.74, 11.96], [-5.02, 12.1, 12.16], [-4.76, 6.01, 12.42], [-4.21, 3.56, 12.89], [-2.87, 11.03, 13.14], [-1.97, 1.88, 13.38], [-1.65, 7.6, 13.56], [0.25, 8.57, 13.92], [-3.17, 9.05, 14.0], [-5.21, 5.0, 14.16], [-4.42, 12.25, 14.24], [-6.72, 6.45, 14.6], [-3.29, 5.4, 14.78], [-1.3, 9.79, 15.02], [-4.16, 10.49, 15.27], [-3.61, 8.01, 15.73], [0.85, 8.72, 15.98], [-8.69, 6.34, 16.22], [-5.26, 5.28, 16.4], [-3.35, 6.26, 16.76], [-6.78, 6.74, 16.84], [-1.49, 2.68, 17.0], [-0.7, 9.93, 17.08], [-3.0, 4.14, 17.44], [-2.69, 9.85, 17.62], [2.42, 7.48, 17.86], [-0.44, 8.18, 18.11], [-7.22, 5.7, 18.57], [-5.87, 13.17, 18.82], [-4.97, 4.03, 19.06], [-1.54, 2.97, 19.24], [-2.75, 10.72, 19.6], [-3.06, 4.43, 19.68], [-0.88, 7.14, 19.84], [-1.19, 0.85, 19.92], [-2.4, 8.6, 20.28], [1.03, 7.54, 20.46], [-4.3, 11.93, 20.7], [-4.05, 5.87, 20.95], [-3.51, 3.41, 21.4], [-2.18, 10.87, 21.7], [-1.24, 1.69, 21.88], [-0.95, 7.43, 22.07], [0.95, 8.42, 22.38], [-2.48, 8.87, 22.56], [-4.54, 4.84, 22.68], [-7.92, 5.3, 22.82], [-6.05, 6.3, 23.17], [-2.63, 5.31, 23.27], [-0.58, 9.62, 23.52], [-3.46, 10.31, 23.87], [-2.83, 7.87, 24.3], [-2.62, 1.77, 24.35], [-7.95, 6.07, 24.91], [-4.63, 5.08, 24.92], [-5.81, 12.83, 25.27], [-6.06, 6.7, 25.41], [-3.81, 9.24, 25.63], [-4.16, 2.96, 25.53], [-2.32, 3.97, 25.79], [-1.9, 9.63, 26.28], [3.1, 7.26, 26.25], [0.52, 8.06, 26.55], [-1.56, 9.52, 40.11], [-2.97, 3.31, 40.37], [-2.97, 3.31, 37.3], [-1.56, 9.52, 37.28], [-1.56, 9.51, 34.35], [-2.97, 3.3, 34.35], [-2.99, 3.32, 31.49], [1.92, 7.25, 31.43], [-1.54, 9.46, 28.69], [-3.0, 3.43, 28.67], [1.93, 7.26, 40.11], [0.51, 1.05, 40.37], [0.51, 1.05, 37.3], [1.93, 7.26, 37.28], [1.92, 7.25, 34.35], [0.51, 1.05, 34.35], [0.53, 1.02, 31.51], [-5.03, 11.76, 31.52], [1.95, 7.4, 28.47], [0.57, 1.01, 28.67], [-5.04, 11.77, 40.11], [-6.45, 5.57, 40.37], [-6.45, 5.57, 37.3], [-5.04, 11.77, 37.28], [-5.04, 11.77, 34.35], [-6.46, 5.56, 34.35], [-6.45, 5.57, 31.47], [-1.55, 9.51, 31.52], [-5.04, 11.72, 28.71], [-6.47, 5.54, 28.34], [-3.66, 6.13, 40.11], [-0.87, 6.69, 40.37], [-0.87, 6.7, 37.3], [-3.66, 6.13, 37.28], [-3.66, 6.12, 34.35], [-0.87, 6.69, 34.35], [-0.9, 6.68, 31.5], [-0.18, 3.86, 31.47], [-3.75, 6.22, 28.75], [-0.95, 6.62, 28.61], [-0.18, 3.87, 40.11], [2.61, 4.44, 40.37], [2.61, 4.44, 37.3], [-0.18, 3.87, 37.28], [-0.18, 3.87, 34.35], [2.61, 4.43, 34.35], [2.62, 4.41, 31.45], [-7.14, 8.38, 31.61], [-0.07, 3.83, 28.58], [2.69, 4.42, 28.48], [-7.14, 8.39, 40.11], [-4.35, 8.95, 40.37], [-4.35, 8.95, 37.3], [-7.14, 8.39, 37.28], [-7.14, 8.38, 34.35], [-4.35, 8.95, 34.35], [-4.34, 8.94, 31.5], [-3.66, 6.12, 31.54], [-7.13, 8.33, 28.86], [-4.34, 9.01, 28.57]], "largest_force_eV_per_A": 0.043}, "notes_on_the_results": {"known_limit": "Against measurements of liquid metals on crystals with a gap, this method's works of separation did worse than predicting no change. They are those of ideal, clean faces, and can be many times the measured ones, above all on diamond, SiC and nitrides. ", "warnings": ["The Fermi level has reached r²SCAN's own conduction band, whose carriers hold it back, so the barriers are less sure. The edges are read just behind the relaxed atoms."]}, "run_times": ["structure search with the learned potential PET-MAD and D3 (228 atoms): 344 s on 16 vCPUs (Intel Xeon).", "r²SCAN+rVV10 potentials and edges of a bulk crystal in our DFT code (12 atoms): 6 s on 16 vCPUs (AMD EPYC).", "HSE06 band edges of a bulk crystal in our DFT code (12 atoms): 7 s on 16 vCPUs (AMD EPYC).", "r²SCAN+rVV10 relaxation of a slab in our DFT code, 3 runs (60 to 228 atoms): 80 to 746 s each on 16 vCPUs (AMD EPYC, Intel Xeon).", "r²SCAN+rVV10 single point of a slab in our DFT code (228 atoms): 384 s on 60 vCPUs (Intel Xeon).", "r²SCAN+rVV10 single point of a slab in our DFT code, 2 runs (60 to 168 atoms): 53 to 384 s each on 16 vCPUs (AMD EPYC, Intel Xeon)."]}